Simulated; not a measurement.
{"material": "P6₃/mmc PtSb(10-10) on P2₁3 RuSi(110)", "family": "metals on semiconductors and insulators", "design": {"substrate": "RuSi", "film": "PtSb", "fit": 1}, "method": "One abrupt interface between two stoichiometric slabs in vacuum, at 0 K, with the film strained to the substrate. Indices are on the axes of each space group's standard setting. Each crystal was relaxed beforehand in r²SCAN+rVV10 in VASP. The learned potential PET-MAD ranked its faces and endings, and with D3 chose the arrangement, and but for magnetic metals and some other magnets set the film's thinning and inner displacements and each slab's far face, which DFT holds as they are. r²SCAN+rVV10 in our DFT code (PAW, 480 eV, dipole correction) relaxed up to 6 Å on each side of the interface, and the same atoms of each slab alone, for up to three pairs of endings. The values are those of the pair with the highest work of separation less the cost of its two cuts, which is the potential's less what the bare slabs gain in DFT. Band edges are those of the unstrained bulk crystals in HSE06, plus any spin–orbit shift from r²SCAN in VASP, lined up by the atoms' potentials in each slab's middle, and followed to the interface along any field there.", "check_against_measurements": {"summary": "The barriers were compared with published measurements on 249 pairs, whatever face was measured and with a pair's two barriers related by its measured gap, and were 0.45 eV off for electrons and 0.53 for holes (root mean square), with the largest misses on wide gaps. Their differences between two substrates under one metal beat predicting none, though for electrons only narrowly without the gaps of over 5 eV, but those between two metals on one substrate didn't: they were 0.44 eV off against 0.38, though 70% of those measured at 0.2 eV or more had the right sign. The works were compared with those of 62 pairs, mostly from liquid drops on ceramics or glass and then raised by 28% (the median by which the solid metals' calculated surface energies exceed their liquids' measured surface tensions), and were 0.76 J/m² too high on average, most of all on nitrides, SiC and diamond, and their differences were worse than predicting none (1.04 against 0.54 J/m²). The dipole is unchecked. Where two metals' barriers were calculated to differ by 0.65 eV or more, the measured difference was typically a third of that, so a ranking of metals is the calculation's, and may not hold in real contacts. The 25 electron barriers that were calculated at 0.6 eV or less, with 1.5 eV or more for holes, were 0.5 eV too low on average. About a fifth of the library was added after this comparison: most of its magnets, ordered alloys and semimetals, every crystal of over 24 atoms, and those with Pr, Nd or a noble gas. Eleven electron barriers with those metals, seven of them Cr's, were then 0.77 eV off, or 0.43 without Cr on BN, which was 2.2 eV too low. Three more were stopped unfinished.", "properties": {"electron barrier": {"bar": "missed, with an error in a change of substrate of 0.63 eV, against a bar of 0.40 and 1.31 for predicting no change", "least_change_taken_as_resolved": "0.65 eV"}, "hole barrier": {"bar": "missed, with an error in a change of substrate of 0.80 eV, against a bar of 0.40 and 1.71 for predicting no change", "least_change_taken_as_resolved": "0.8 eV"}}, "failed": {"a barrier's change between two metals on one substrate": "an error of 0.44 eV, against a bar of 0.40 and 0.38 for predicting no change", "work of separation": "an error in a change of 1.04 J/m², against a bar of 0.45 and 0.54 for predicting no change"}}, "known_limit": "Against measurements of liquid metals on crystals with a gap, this method's works of separation did worse than predicting no change. They are those of ideal, clean faces, and can be many times the measured ones, above all on diamond, SiC and nitrides.", "warnings": ["Nothing tests how far the two crystals would react in time, or whether this interface could be grown. Other faces, endings or oxygen contents can give very different values."], "caution": "Some of these results are doubtful; see the notes after them.", "substrate": {"formula": "RuSi", "space_group": "P2_13", "lattice_lengths_A": [4.701, 4.701, 4.701], "face": "(110)", "cells_in_the_ending": 1, "outer_planes_before_relaxing": "Si, RuSi at 0.6 Å, Ru₂ at 1.4 Å, RuSi at 2.2 Å", "on_the_relaxed_bare_face": "each element's outermost atom lies at a depth of 0.0 Å for Si and 0.5 Å for Ru", "hse06_gap_eV": 0.7, "r2scan_rvv10_gap_without_spin_orbit_coupling_eV": 0.3, "spin_orbit_coupling_included": true, "bare_ionisation_energy_eV": 5.49, "bare_electron_affinity_eV": 4.79}, "film": {"formula": "PtSb", "space_group": "P6_3/mmc", "lattice_lengths_A": [4.16, 4.16, 5.52], "face": "(10-10)", "cells_in_the_ending": 1, "outer_planes_before_relaxing": "Sb, Pt₂ at 1.2 Å, Sb at 2.4 Å", "on_the_relaxed_bare_face": "each element's outermost atom lies at a depth of 0.0 Å for Sb and 1.2 Å for Pt", "note": "The lattice lengths are the unstrained crystal's, and the bare levels the strained film's.", "bare_work_function_eV": 4.7}, "fit": "4 cells of PtSb(10-10) on 3 of RuSi(110), with [1-210] along [1-11], in 93.8 Å² and 232 atoms; the film is strained by +4.3% and −2.1% in the plane and −1.0% along its normal", "values": {"electron_barrier_eV": 0.43, "hole_barrier_eV": 0.27, "work_of_separation_J_per_m2": 2.37, "shortest_distance_across_A": 2.37, "interface_dipole_eV": -0.52}, "standard_errors": {"electron_barrier_eV": 0.2, "hole_barrier_eV": 0.2, "interface_dipole_eV": 0.2}, "definitions": {"electron_barrier_eV": "The substrate's conduction edge less the Fermi level.", "hole_barrier_eV": "The Fermi level less the substrate's valence edge.", "work_of_separation_J_per_m2": "The energy to part the interface into two relaxed slabs, with the film still strained.", "shortest_distance_across_A": "The shortest distance between an atom of the substrate and one of the film.", "interface_dipole_eV": "How far joining raises the film's levels against the substrate's, from where a common vacuum level puts them.", "standard_errors": "Rough allowances for tied endings, a field in a slab, charge in r²SCAN's bands or a semimetal's gap on the k-mesh. They aren't statistical, and leave out the method's own error."}, "search": ["the learned potential PET-MAD, with D3's dispersion, relaxed 32 placings, and has a work of separation of 2.52 J/m² for this one", "RuSi ends, before relaxing and in one cell of its face, in Si, RuSi at 0.6 Å, Ru₂ at 1.4 Å, RuSi at 2.2 Å", "PtSb ends, before relaxing and in one cell of its face, in Sb, Pt₂ at 1.2 Å, Sb at 2.4 Å"], "other_endings": [], "bonding": "shortest distance across 2.37 Å (Pt–Si, the film's atom first); contacts within 1.17 times their covalent radii and 0.7 Å of both atoms' shortest: Pt–Si 10.7 per nm² at 2.37–2.83 Å, Sb–Ru 8.5 per nm² at 2.64–3.20 Å, Sb–Si 5.3 per nm² at 2.71–2.91 Å, Pt–Ru 9.6 per nm² at 2.76–2.98 Å", "structure": {"cell_A": [[4.701, 6.648, 0.0], [-9.402, 6.648, 0.0], [0.0, 0.0, 50.4]], "symbols": "Si Ru Si Ru Ru Ru Si Si Si Ru Si Ru Ru Ru Si Si Si Ru Si Ru Ru Ru Si Si Si Ru Si Ru Ru Ru Si Si Si Ru Si Ru Ru Ru Si Si Si Ru Si Ru Ru Ru Si Si Si Ru Si Ru Ru Ru Si Si Si Ru Si Ru Ru Ru Si Si Si Ru Si Ru Ru Ru Si Si Si Ru Si Ru Ru Ru Si Si Si Ru Si Ru Ru Ru Si Si Si Ru Si Ru Ru Ru Si Si Si Ru Si Ru Ru Ru Si Si Si Ru Si Ru Ru Ru Si Si Si Ru Si Ru Ru Ru Si Si Si Ru Si Ru Ru Ru Si Si Si Ru Si Ru Ru Ru Si Si Si Ru Si Ru Ru Ru Si Si Si Ru Si Ru Ru Ru Si Si Si Ru Si Ru Ru Ru Si Si Si Ru Si Ru Ru Ru Si Si Sb Pt Pt Sb Sb Pt Pt Sb Sb Pt Pt Sb Sb Pt Pt Sb Sb Pt Pt Sb Sb Pt Pt Sb Sb Pt Pt Sb Sb Pt Pt Sb Sb Pt Pt Sb Sb Pt Pt Sb Sb Pt Pt Sb Sb Pt Pt Sb Sb Pt Pt Sb Sb Pt Pt Sb Sb Pt Pt Sb Sb Pt Pt Sb", "substrate_atoms": 168, "positions_from_the_learned_potential_A": [[-1.86, 9.88, 6.89], [-4.18, 9.28, 7.41], [-2.81, 7.29, 7.56], [-5.18, 6.75, 8.16], [-2.8, 11.65, 8.28], [-1.78, 9.07, 9.1], [-5.09, 4.45, 8.82], [-4.26, 8.38, 9.62], [-6.61, 6.61, 10.07], [-4.16, 12.5, 10.67], [-2.75, 10.6, 10.67], [-0.56, 9.98, 11.48], [-2.9, 8.31, 11.56], [-6.49, 5.78, 12.33], [-0.41, 7.73, 12.33], [-4.29, 11.63, 12.91], [-1.94, 9.97, 13.41], [-4.14, 9.17, 13.99], [-2.76, 7.23, 13.99], [-0.56, 6.65, 14.79], [-2.92, 11.63, 14.85], [-1.79, 9.11, 15.65], [-5.11, 4.4, 15.65], [-4.29, 8.31, 16.24], [-1.94, 6.65, 16.73], [-4.14, 12.5, 17.31], [-2.76, 10.56, 17.31], [-0.56, 9.97, 18.11], [-2.92, 8.31, 18.18], [-6.49, 5.78, 18.98], [-0.41, 7.73, 18.98], [-4.29, 11.63, 19.56], [-1.94, 9.97, 20.05], [-4.14, 9.17, 20.64], [-2.76, 7.23, 20.64], [-0.56, 6.65, 21.44], [-2.92, 11.63, 21.5], [-1.79, 9.11, 22.3], [-5.11, 4.4, 22.3], [-4.29, 8.31, 22.88], [-1.94, 6.65, 23.38], [-4.14, 12.5, 23.96], [-2.76, 10.56, 23.96], [-0.53, 9.96, 24.76], [-2.91, 8.3, 24.82], [-6.47, 5.79, 25.62], [-0.41, 7.69, 25.66], [-4.32, 11.67, 26.21], [-2.0, 9.95, 26.57], [-4.16, 9.19, 27.25], [-2.79, 7.18, 27.31], [-0.56, 6.65, 28.02], [-2.88, 11.59, 28.09], [-1.8, 9.06, 28.81], [-5.23, 4.37, 28.49], [-4.3, 8.45, 29.46], [-6.56, 9.88, 6.89], [0.52, 2.63, 7.41], [-7.51, 7.29, 7.56], [4.22, 6.75, 8.16], [1.9, 5.0, 8.28], [-6.48, 9.07, 9.1], [-5.09, 11.1, 8.82], [0.44, 1.73, 9.62], [2.79, 6.61, 10.07], [0.54, 5.86, 10.67], [1.96, 3.95, 10.67], [-5.26, 9.98, 11.48], [-7.6, 8.31, 11.56], [2.92, 5.78, 12.33], [-5.11, 7.73, 12.33], [0.41, 4.99, 12.91], [-6.64, 9.97, 13.41], [0.56, 2.53, 13.99], [-7.46, 7.23, 13.99], [-5.27, 6.65, 14.79], [1.79, 4.99, 14.85], [-6.49, 9.11, 15.65], [-5.11, 11.05, 15.65], [0.41, 1.66, 16.24], [-6.64, 6.65, 16.73], [0.56, 5.85, 17.31], [1.94, 3.91, 17.31], [-5.27, 9.97, 18.11], [-7.62, 8.31, 18.18], [2.92, 5.78, 18.98], [-5.11, 7.73, 18.98], [0.41, 4.99, 19.56], [-6.64, 9.97, 20.05], [0.56, 2.53, 20.64], [-7.46, 7.23, 20.64], [-5.27, 6.65, 21.44], [1.79, 4.99, 21.5], [-6.49, 9.11, 22.3], [-5.11, 11.05, 22.3], [0.41, 1.66, 22.88], [-6.64, 6.65, 23.38], [0.56, 5.85, 23.96], [1.94, 3.91, 23.96], [-5.27, 9.97, 24.75], [-7.61, 8.3, 24.82], [2.87, 5.76, 25.63], [-5.12, 7.72, 25.61], [0.42, 5.01, 26.23], [-6.64, 9.95, 26.7], [0.56, 2.49, 27.23], [-7.41, 7.21, 27.39], [-5.16, 6.66, 28.1], [1.77, 4.87, 28.2], [-6.57, 9.05, 28.93], [-5.12, 11.04, 28.91], [0.55, 1.53, 29.39], [-1.86, 3.23, 6.89], [0.52, 9.28, 7.41], [1.89, 7.29, 7.56], [-0.48, 6.75, 8.16], [-2.8, 5.0, 8.28], [-1.78, 2.42, 9.1], [-0.39, 4.45, 8.82], [0.44, 8.38, 9.62], [-1.91, 6.61, 10.07], [-4.16, 5.86, 10.67], [-2.75, 3.95, 10.67], [-0.56, 3.34, 11.48], [1.8, 8.31, 11.56], [-1.79, 5.78, 12.33], [-0.41, 1.08, 12.33], [-4.29, 4.99, 12.91], [-1.94, 3.32, 13.41], [0.56, 9.17, 13.99], [1.94, 7.23, 13.99], [4.14, 6.65, 14.79], [-2.92, 4.99, 14.85], [-1.79, 2.46, 15.65], [-0.41, 4.4, 15.65], [0.41, 8.31, 16.24], [2.76, 6.65, 16.73], [-4.14, 5.85, 17.31], [-2.76, 3.91, 17.31], [-0.56, 3.32, 18.11], [1.79, 8.31, 18.18], [-1.79, 5.78, 18.98], [-0.41, 1.08, 18.98], [-4.29, 4.99, 19.56], [-1.94, 3.32, 20.05], [0.56, 9.17, 20.64], [1.94, 7.23, 20.64], [4.14, 6.65, 21.44], [-2.92, 4.99, 21.5], [-1.79, 2.46, 22.3], [-0.41, 4.4, 22.3], [0.41, 8.31, 22.88], [2.76, 6.65, 23.38], [-4.14, 5.85, 23.96], [-2.76, 3.91, 23.96], [-0.54, 3.32, 24.74], [1.79, 8.3, 24.84], [-1.81, 5.76, 25.59], [-0.42, 1.03, 25.6], [-4.24, 5.02, 26.18], [-1.93, 3.22, 26.64], [0.56, 9.15, 27.33], [1.87, 7.15, 27.4], [4.1, 6.61, 28.1], [-2.86, 4.84, 28.12], [-1.74, 2.41, 28.91], [-0.49, 4.38, 28.8], [-0.42, 7.66, 30.16], [-0.51, 6.98, 43.51], [-0.49, 9.46, 42.27], [1.82, 7.83, 42.27], [-0.51, 2.0, 41.25], [0.66, 8.65, 39.98], [-4.05, 4.5, 38.83], [-1.69, 2.83, 38.83], [3.01, 6.99, 37.65], [-0.52, 6.99, 36.48], [-0.56, 9.45, 35.18], [1.8, 7.86, 35.34], [-0.61, 2.09, 34.08], [0.67, 8.76, 32.78], [-1.67, 5.65, 30.5], [0.71, 6.22, 31.9], [3.01, 6.98, 30.56], [-5.21, 10.31, 43.51], [4.21, 6.13, 42.27], [-2.89, 11.15, 42.27], [-5.21, 5.32, 41.25], [-4.04, 11.97, 39.98], [0.66, 1.17, 38.83], [-6.39, 6.15, 38.83], [-1.69, 10.31, 37.65], [-5.22, 10.31, 36.48], [4.13, 6.18, 35.32], [-2.92, 11.14, 35.21], [-5.25, 5.32, 34.2], [-4.38, 12.11, 32.91], [-5.15, 10.13, 31.21], [-2.8, 8.25, 31.33], [-2.64, 10.81, 30.61], [-2.86, 3.66, 43.51], [-2.84, 6.13, 42.27], [-0.54, 4.5, 42.27], [1.84, 5.32, 41.25], [-1.69, 5.32, 39.98], [-1.69, 7.82, 38.83], [0.67, 6.15, 38.83], [0.66, 3.66, 37.65], [-2.87, 3.66, 36.48], [-2.86, 6.16, 35.18], [-0.49, 4.5, 35.42], [1.77, 5.39, 34.2], [-1.54, 5.22, 33.06], [-4.04, 3.15, 30.18], [-1.72, 2.93, 31.73], [1.6, 3.84, 30.84], [-7.56, 6.98, 43.51], [1.86, 2.81, 42.27], [-5.24, 7.83, 42.27], [-2.86, 8.65, 41.25], [-6.39, 8.65, 39.98], [3.01, 4.5, 38.83], [-4.04, 9.47, 38.83], [-4.04, 6.99, 37.65], [-7.57, 6.99, 36.48], [1.84, 2.85, 35.24], [-5.18, 7.81, 35.37], [-2.88, 8.61, 33.98], [-6.31, 8.58, 33.04], [0.68, 1.35, 31.77], [-6.6, 6.13, 32.13], [-4.35, 6.01, 30.64]], "relaxed_positions_A": [[-1.86, 9.88, 6.89], [-4.18, 9.28, 7.41], [-2.81, 7.29, 7.56], [-5.18, 6.75, 8.16], [-2.8, 11.65, 8.28], [-1.78, 9.07, 9.1], [-5.09, 4.45, 8.82], [-4.26, 8.38, 9.62], [-6.61, 6.61, 10.07], [-4.16, 12.5, 10.67], [-2.75, 10.6, 10.67], [-0.56, 9.98, 11.48], [-2.9, 8.31, 11.56], [-6.49, 5.78, 12.33], [-0.41, 7.73, 12.33], [-4.29, 11.63, 12.91], [-1.94, 9.97, 13.41], [-4.14, 9.17, 13.99], [-2.76, 7.23, 13.99], [-0.56, 6.65, 14.79], [-2.92, 11.63, 14.85], [-1.79, 9.11, 15.65], [-5.11, 4.4, 15.65], [-4.29, 8.31, 16.24], [-1.94, 6.65, 16.73], [-4.14, 12.5, 17.31], [-2.76, 10.56, 17.31], [-0.56, 9.97, 18.11], [-2.92, 8.31, 18.18], [-6.49, 5.78, 18.98], [-0.41, 7.73, 18.98], [-4.29, 11.63, 19.56], [-1.94, 9.97, 20.05], [-4.14, 9.17, 20.64], [-2.76, 7.23, 20.64], [-0.56, 6.65, 21.44], [-2.92, 11.63, 21.5], [-1.79, 9.11, 22.3], [-5.11, 4.4, 22.3], [-4.29, 8.31, 22.88], [-1.94, 6.65, 23.38], [-4.14, 12.5, 23.96], [-2.76, 10.56, 23.96], [-0.54, 9.96, 24.76], [-2.91, 8.31, 24.82], [-6.48, 5.79, 25.61], [-0.39, 7.69, 25.66], [-4.31, 11.67, 26.22], [-1.99, 9.98, 26.6], [-4.14, 9.21, 27.24], [-2.79, 7.19, 27.33], [-0.55, 6.67, 28.02], [-2.88, 11.6, 28.1], [-1.77, 9.08, 28.82], [-5.2, 4.39, 28.55], [-4.3, 8.44, 29.46], [-6.56, 9.88, 6.89], [0.52, 2.63, 7.41], [-7.51, 7.29, 7.56], [4.22, 6.75, 8.16], [1.9, 5.0, 8.28], [-6.48, 9.07, 9.1], [-5.09, 11.1, 8.82], [0.44, 1.73, 9.62], [2.79, 6.61, 10.07], [0.54, 5.86, 10.67], [1.96, 3.95, 10.67], [-5.26, 9.98, 11.48], [-7.6, 8.31, 11.56], [2.92, 5.78, 12.33], [-5.11, 7.73, 12.33], [0.41, 4.99, 12.91], [-6.64, 9.97, 13.41], [0.56, 2.53, 13.99], [-7.46, 7.23, 13.99], [-5.27, 6.65, 14.79], [1.79, 4.99, 14.85], [-6.49, 9.11, 15.65], [-5.11, 11.05, 15.65], [0.41, 1.66, 16.24], [-6.64, 6.65, 16.73], [0.56, 5.85, 17.31], [1.94, 3.91, 17.31], [-5.27, 9.97, 18.11], [-7.62, 8.31, 18.18], [2.92, 5.78, 18.98], [-5.11, 7.73, 18.98], [0.41, 4.99, 19.56], [-6.64, 9.97, 20.05], [0.56, 2.53, 20.64], [-7.46, 7.23, 20.64], [-5.27, 6.65, 21.44], [1.79, 4.99, 21.5], [-6.49, 9.11, 22.3], [-5.11, 11.05, 22.3], [0.41, 1.66, 22.88], [-6.64, 6.65, 23.38], [0.56, 5.85, 23.96], [1.94, 3.91, 23.96], [-5.27, 9.98, 24.75], [-7.62, 8.3, 24.81], [2.88, 5.77, 25.62], [-5.11, 7.72, 25.63], [0.42, 5.01, 26.23], [-6.65, 9.97, 26.68], [0.55, 2.49, 27.23], [-7.43, 7.21, 27.39], [-5.18, 6.67, 28.08], [1.76, 4.89, 28.18], [-6.55, 9.08, 28.88], [-5.1, 11.06, 28.94], [0.61, 1.5, 29.45], [-1.86, 3.23, 6.89], [0.52, 9.28, 7.41], [1.89, 7.29, 7.56], [-0.48, 6.75, 8.16], [-2.8, 5.0, 8.28], [-1.78, 2.42, 9.1], [-0.39, 4.45, 8.82], [0.44, 8.38, 9.62], [-1.91, 6.61, 10.07], [-4.16, 5.86, 10.67], [-2.75, 3.95, 10.67], [-0.56, 3.34, 11.48], [1.8, 8.31, 11.56], [-1.79, 5.78, 12.33], [-0.41, 1.08, 12.33], [-4.29, 4.99, 12.91], [-1.94, 3.32, 13.41], [0.56, 9.17, 13.99], [1.94, 7.23, 13.99], [4.14, 6.65, 14.79], [-2.92, 4.99, 14.85], [-1.79, 2.46, 15.65], [-0.41, 4.4, 15.65], [0.41, 8.31, 16.24], [2.76, 6.65, 16.73], [-4.14, 5.85, 17.31], [-2.76, 3.91, 17.31], [-0.56, 3.32, 18.11], [1.79, 8.31, 18.18], [-1.79, 5.78, 18.98], [-0.41, 1.08, 18.98], [-4.29, 4.99, 19.56], [-1.94, 3.32, 20.05], [0.56, 9.17, 20.64], [1.94, 7.23, 20.64], [4.14, 6.65, 21.44], [-2.92, 4.99, 21.5], [-1.79, 2.46, 22.3], [-0.41, 4.4, 22.3], [0.41, 8.31, 22.88], [2.76, 6.65, 23.38], [-4.14, 5.85, 23.96], [-2.76, 3.91, 23.96], [-0.55, 3.32, 24.74], [1.8, 8.3, 24.83], [-1.8, 5.76, 25.59], [-0.42, 1.04, 25.61], [-4.25, 5.03, 26.19], [-1.92, 3.26, 26.65], [0.57, 9.13, 27.32], [1.88, 7.16, 27.41], [4.12, 6.61, 28.11], [-2.87, 4.87, 28.1], [-1.71, 2.43, 28.92], [-0.49, 4.42, 28.83], [-0.36, 7.65, 30.15], [-0.53, 6.99, 43.56], [-0.51, 9.47, 42.32], [1.79, 7.84, 42.32], [-0.54, 2.01, 41.3], [0.64, 8.66, 40.03], [-4.07, 4.51, 38.88], [-1.71, 2.84, 38.88], [2.99, 7.0, 37.7], [-0.54, 7.0, 36.52], [-0.58, 9.47, 35.24], [1.77, 7.87, 35.38], [-0.63, 2.09, 34.14], [0.68, 8.77, 32.85], [-1.7, 5.7, 30.52], [0.69, 6.25, 31.94], [2.98, 7.02, 30.58], [-5.24, 10.32, 43.56], [4.19, 6.14, 42.32], [-2.91, 11.16, 42.32], [-5.24, 5.33, 41.3], [-4.06, 11.98, 40.03], [0.63, 1.18, 38.88], [-6.41, 6.16, 38.88], [-1.71, 10.32, 37.7], [-5.24, 10.32, 36.52], [4.13, 6.19, 35.38], [-2.95, 11.12, 35.2], [-5.24, 5.31, 34.22], [-4.39, 12.05, 32.97], [-5.19, 10.11, 31.22], [-2.85, 8.27, 31.33], [-2.65, 10.82, 30.64], [-2.88, 3.67, 43.56], [-2.86, 6.14, 42.32], [-0.56, 4.51, 42.32], [1.81, 5.33, 41.3], [-1.71, 5.33, 40.03], [-1.72, 7.83, 38.88], [0.64, 6.16, 38.88], [0.64, 3.67, 37.7], [-2.89, 3.67, 36.52], [-2.86, 6.19, 35.18], [-0.52, 4.5, 35.47], [1.77, 5.38, 34.24], [-1.54, 5.24, 33.09], [-4.05, 3.14, 30.22], [-1.75, 2.98, 31.75], [1.57, 3.85, 30.79], [-7.59, 6.99, 43.56], [1.84, 2.82, 42.32], [-5.26, 7.84, 42.32], [-2.89, 8.65, 41.3], [-6.41, 8.66, 40.03], [2.98, 4.51, 38.88], [-4.06, 9.48, 38.88], [-4.06, 7.0, 37.7], [-7.59, 7.0, 36.52], [1.84, 2.84, 35.28], [-5.21, 7.79, 35.39], [-2.9, 8.62, 33.98], [-6.38, 8.58, 33.05], [0.57, 1.29, 31.85], [-6.62, 6.13, 32.17], [-4.38, 6.03, 30.68]], "largest_force_eV_per_A": 0.059}, "notes_on_the_results": {"warnings": ["Alone, the slab of RuSi has states deep in its gap, as a face that isn't fully reconstructed does. Its bare levels, the dipole and the work may therefore be far from a real surface's, and so may the line-up where the crystals hardly bond.", "The Fermi level has reached r²SCAN's own valence band, whose carriers hold it back, so the barriers are less sure. The edges are read just behind the relaxed atoms.", "The joined cell has rearranged, moving an atom of Pt in PtSb by 2.5 Å, and another search could end elsewhere.", "The crystals have begun to react or mix, and the values include that. These atoms have lost at least half of their shortest bonds to their own crystal, and are bonded to the other: 1 Si of RuSi (from Ru to Pt)."]}, "run_times": ["structure search with the learned potential PET-MAD and D3 (232 atoms): 501 s on 16 vCPUs (AMD EPYC).", "r²SCAN+rVV10 potentials and edges of a bulk crystal in our DFT code (8 atoms): 6 s on 16 vCPUs (AMD EPYC).", "HSE06 band edges of a bulk crystal in our DFT code (8 atoms): 9 s on 16 vCPUs (AMD EPYC).", "r²SCAN+rVV10 relaxation of a slab in our DFT code, 3 runs (64 to 232 atoms): 62 to 2,505 s each on 16 vCPUs (Intel Xeon).", "r²SCAN+rVV10 single point of a slab in our DFT code (232 atoms): 459 s on 60 vCPUs (Intel Xeon).", "r²SCAN+rVV10 single point of a slab in our DFT code, 2 runs (64 to 168 atoms): 99 to 473 s each on 16 vCPUs (Intel Xeon)."]}